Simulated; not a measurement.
{"series": "Adsorption of the hydrides of Si, P, S and Cl on α-cristobalite SiO₂(101) with 4.9 Si–CH₃ per nm², beyond DFT", "what_changes": "the element", "about": "These values are gathered from the members' own records, and the series may have further members that aren't given here. A pair of members is compared in the methods that have both. The methods disagree on it if two put it in opposite orders, each by more than any stated margin, and it's otherwise too close to tell if one is within that margin. Signs are counted likewise. A percentage is null where the mean size is within the margin. Agreement between methods doesn't show that they're right.", "quantities": [{"quantity": "adsorption energy, in eV", "methods_and_checks": ["Plane-wave PAW DFT, with one adsorbate in a periodic slab's cell. A learned potential proposed the poses, r²SCAN+rVV10 relaxed the best, and the other functionals took its lowest structure, which they relaxed again on metals and left as it was elsewhere, so another form may be lower in them. Each value is for the lowest structure found in which the adsorbate stays whole, counted from the clean slab and the free adsorbate, and is negative for binding. A member that reacted in every start, or in effect in its lowest structure, is missing. Reactions weren't searched for and no barrier was calculated, so a member with no remark on a lower product may be only metastable too. Members can also differ in their cell, as each one's coverage shows, and unlike surfaces in their slab's thickness and in how fully they're ended. The methods beyond DFT are single points on r²SCAN+rVV10's structures. The RPA takes the whole slab and PBEsol's orbitals, and rSE adds renormalised single excitations. A CCSD(T)-corrected value is RPA+rSE's on the slab, or failing that r²SCAN+rVV10's, plus CCSD(T)'s difference from it on a capped cluster."], "members": [{"member": "SiH4", "note": "0.6 per nm²; no bond to the surface; in r²SCAN+rVV10 its class is unchecked against measurements; in CCSD(T) its class is unchecked against measurements", "CCSD(T)-corrected": -0.15, "RPA+rSE": -0.16, "RPA": -0.1, "r²SCAN+rVV10": -0.16, "rev-vdW-DF2": -0.15, "RPBE-D3": -0.19, "HSE06-D3": -0.22, "ωB97M-V": -0.2}, {"member": "H2S", "note": "0.6 per nm²; hydrogen-bonded; in r²SCAN+rVV10 its class is unchecked against measurements; in CCSD(T) its class is unchecked against measurements", "CCSD(T)-corrected": -0.21, "RPA+rSE": -0.22, "RPA": -0.16, "r²SCAN+rVV10": -0.23, "rev-vdW-DF2": -0.21, "RPBE-D3": -0.26, "HSE06-D3": -0.27, "ωB97M-V": -0.23}, {"member": "HCl", "note": "0.6 per nm²; hydrogen-bonded; in r²SCAN+rVV10 its class is unchecked against measurements; in CCSD(T) its class is unchecked against measurements", "CCSD(T)-corrected": -0.28, "RPA+rSE": -0.29, "RPA": -0.21, "r²SCAN+rVV10": -0.33, "rev-vdW-DF2": -0.31, "RPBE-D3": -0.32, "HSE06-D3": -0.34, "ωB97M-V": -0.3}], "agreement": {"margin": 0.05, "all methods": {"on_each_member's_sign": {"agree": 3, "disagree": 0}, "on_each_pair's_order": {"agree": 1, "disagree": 0, "too_close_to_tell": 2}}, "RPA+rSE against CCSD(T)-corrected": {"on_each_member's_sign": {"agree": 3, "disagree": 0}, "on_each_pair's_order": {"agree": 3, "disagree": 0}, "mean_difference": -0.01, "mean_absolute_difference_as_percent_of_the_mean_size": 4.7, "mean_absolute_difference_in_changes_between_members_as_percent_of_their_mean_size": 0.0}, "RPA against CCSD(T)-corrected": {"on_each_member's_sign": {"agree": 3, "disagree": 0}, "on_each_pair's_order": {"agree": 2, "disagree": 0, "too_close_to_tell": 1}, "mean_difference": 0.0567, "mean_absolute_difference_as_percent_of_the_mean_size": 26.6, "mean_absolute_difference_in_changes_between_members_as_percent_of_their_mean_size": 15.4}, "r²SCAN+rVV10 against CCSD(T)-corrected": {"on_each_member's_sign": {"agree": 3, "disagree": 0}, "on_each_pair's_order": {"agree": 3, "disagree": 0}, "mean_difference": -0.0267, "mean_absolute_difference_as_percent_of_the_mean_size": 12.5, "mean_absolute_difference_in_changes_between_members_as_percent_of_their_mean_size": 30.8}, "rev-vdW-DF2 against CCSD(T)-corrected": {"on_each_member's_sign": {"agree": 3, "disagree": 0}, "on_each_pair's_order": {"agree": 3, "disagree": 0}, "mean_difference": -0.01, "mean_absolute_difference_as_percent_of_the_mean_size": 4.7, "mean_absolute_difference_in_changes_between_members_as_percent_of_their_mean_size": 23.1}, "RPBE-D3 against CCSD(T)-corrected": {"on_each_member's_sign": {"agree": 3, "disagree": 0}, "on_each_pair's_order": {"agree": 3, "disagree": 0}, "mean_difference": -0.0433, "mean_absolute_difference_as_percent_of_the_mean_size": 20.3, "mean_absolute_difference_in_changes_between_members_as_percent_of_their_mean_size": 7.7}, "HSE06-D3 against CCSD(T)-corrected": {"on_each_member's_sign": {"agree": 3, "disagree": 0}, "on_each_pair's_order": {"agree": 2, "disagree": 0, "too_close_to_tell": 1}, "mean_difference": -0.0633, "mean_absolute_difference_as_percent_of_the_mean_size": 29.7, "mean_absolute_difference_in_changes_between_members_as_percent_of_their_mean_size": 7.7}, "ωB97M-V against CCSD(T)-corrected": {"on_each_member's_sign": {"agree": 3, "disagree": 0}, "on_each_pair's_order": {"agree": 2, "disagree": 0, "too_close_to_tell": 1}, "mean_difference": -0.03, "mean_absolute_difference_as_percent_of_the_mean_size": 14.1, "mean_absolute_difference_in_changes_between_members_as_percent_of_their_mean_size": 23.1}}}]}